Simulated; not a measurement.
{"material": "Fm-3m GeTe(100) on F-43m GaAs(110)", "family": "junctions of semiconductors and insulators", "design": {"substrate": "GaAs", "film": "GeTe Fm-3m", "fit": 1}, "method": "One abrupt interface between two stoichiometric slabs in vacuum, at 0 K, with the film strained to the substrate. Indices are on the axes of each space group's standard setting. Each crystal was relaxed beforehand in r²SCAN+rVV10 in VASP. The learned potential PET-MAD ranked its faces and endings, and with D3 chose the arrangement, and but for magnetic metals and some other magnets set the film's thinning and inner displacements and each slab's far face, which DFT holds as they are. r²SCAN+rVV10 in our DFT code (PAW, 480 eV, dipole correction) relaxed up to 6 Å on each side of the interface, and the same atoms of each slab alone, for up to three pairs of endings. The values are those of the pair with the highest work of separation less the cost of its two cuts, which is the potential's less what the bare slabs gain in DFT. Band edges are those of the unstrained bulk crystals in HSE06, plus any spin–orbit shift from r²SCAN in VASP, lined up by the atoms' potentials in each slab's middle, and followed to the interface along any field there.", "check_against_measurements": {"summary": "The valence offsets were compared with published measurements on 103 pairs, whatever face was measured, and the conduction offsets on 40, many of them derived from measured gaps. They were 0.91 and 0.93 eV off (root mean square). Half of the valence offsets were within 0.38 eV, but 19 missed by over 1 eV, and the worst by 3.9 eV. Sorted afterwards, those with a face that is said to be made neutral by a partly filled plane, or with a warning of a field, did no better than predicting no change, and those with a gap of over 6 eV were about 1.2 eV off. The work and the dipole are unchecked. About a fifth of the library was added after this comparison: most of its magnets, ordered alloys and semimetals, every crystal of over 24 atoms, and those with Pr, Nd or a noble gas.", "properties": {"valence offset": {"bar": "missed, with a mean error in a change of 0.92 eV, against a bar of 0.35 and 1.76 for predicting no change", "least_change_taken_as_resolved": "0.95 eV"}, "conduction offset": {"bar": "missed, with a mean error in a change of 0.70 eV, against a bar of 0.35 and 1.42 for predicting no change", "least_change_taken_as_resolved": "0.95 eV"}}}, "known_limit": "Our DFT code often warns that a k-mesh, which is shifted off Γ, lacks the crystal's symmetry. For 107 bulk crystals with that warning, the HSE06 gaps were within 0.1 eV of VASP's. Its effect on the slabs is untested.", "warnings": ["Spin–orbit coupling may close or invert GeTe's gap, which these edges don't allow for, so they may be out by a few tenths of an eV.", "Nothing tests how far the two crystals would react in time, or whether this interface could be grown. Other faces, endings or oxygen contents can give very different values."], "caution": "Some of these results are doubtful; see the notes after them.", "substrate": {"formula": "GaAs", "space_group": "F-43m", "lattice_lengths_A": [5.65, 5.65, 5.65], "face": "(110)", "cells_in_the_ending": 1, "outer_planes_before_relaxing": "GaAs, GaAs at 2.0 Å", "on_the_relaxed_bare_face": "each element's outermost atom lies at a depth of 0.0 Å for As and 0.7 Å for Ga", "hse06_gap_eV": 1.31, "r2scan_rvv10_gap_without_spin_orbit_coupling_eV": 1.02, "spin_orbit_coupling_included": true, "bare_ionisation_energy_eV": 5.17, "bare_electron_affinity_eV": 3.87}, "film": {"formula": "GeTe", "space_group": "Fm-3m", "lattice_lengths_A": [5.945, 5.945, 5.945], "face": "(100)", "cells_in_the_ending": 1, "outer_planes_before_relaxing": "GeTe, GeTe at 3.0 Å", "on_the_relaxed_bare_face": "each element's outermost atom lies at a depth of 0.0 Å for Te and 0.2 Å for Ge", "note": "The lattice lengths are the unstrained crystal's, and the bare levels the strained film's.", "hse06_gap_eV": 0.28, "r2scan_rvv10_gap_without_spin_orbit_coupling_eV": 0.12, "spin_orbit_coupling_included": true, "bare_ionisation_energy_eV": 4.27, "bare_electron_affinity_eV": 3.99}, "fit": "4 cells of GeTe(100) on 3 of GaAs(110), with [001] along [001], in 67.7 Å² and 136 atoms; the film is strained by +0.8% and −5.0% in the plane and +0.1% along its normal", "values": {"valence_offset_eV": 0.05, "conduction_offset_eV": -0.98, "work_of_separation_J_per_m2": 0.67, "shortest_distance_across_A": 2.52, "interface_dipole_eV": -0.86, "alignment": "between types I and II, as the two valence edges are nearly level"}, "standard_errors": {}, "definitions": {"valence_offset_eV": "The film's valence edge less the substrate's.", "conduction_offset_eV": "The film's conduction edge less the substrate's.", "work_of_separation_J_per_m2": "The energy to part the interface into two relaxed slabs, with the film still strained.", "shortest_distance_across_A": "The shortest distance between an atom of the substrate and one of the film.", "interface_dipole_eV": "How far joining raises the film's levels against the substrate's, from where a common vacuum level puts them."}, "search": ["the learned potential PET-MAD, with D3's dispersion, relaxed 32 placings, and has a work of separation of 0.54 J/m² for this one", "GaAs ends, before relaxing and in one cell of its face, in GaAs, GaAs at 2.0 Å", "GeTe ends, before relaxing and in one cell of its face, in GeTe, GeTe at 3.0 Å"], "other_endings": [], "bonding": "shortest distance across 2.52 Å (Ge–As, the film's atom first); contacts within 1.17 times their covalent radii and 0.7 Å of both atoms' shortest: Ge–As 3.0 per nm² at 2.52–2.59 Å, Ge–Ga 3.0 per nm² at 2.56–2.58 Å, Te–Ga 1.5 per nm² at 2.80 Å", "structure": {"cell_A": [[0.0, 5.65, 0.0], [-11.985, 0.0, 0.0], [0.0, 0.0, 60.48]], "symbols": "Ga As Ga As Ga As Ga As Ga As Ga As Ga As Ga As Ga As Ga As Ga As Ga As Ga As Ga As Ga As Ga As Ga As Ga As Ga As Ga As Ga As Ga As Ga As Ga As Ga As Ga As Ga As Ga As Ga As Ga As Ga As Ga As Ga As Ga As Ga As Ga As Ge Te Ge Te Ge Te Ge Te Ge Te Ge Te Ge Te Ge Te Ge Te Ge Te Ge Te Ge Te Ge Te Ge Te Ge Te Ge Te Ge Te Ge Te Ge Te Ge Te Ge Te Ge Te Ge Te Ge Te Ge Te Ge Te Ge Te Ge Te Ge Te Ge Te Ge Te Ge Te", "substrate_atoms": 72, "positions_from_the_learned_potential_A": [[-6.0, 2.42, 7.82], [-8.0, 1.23, 7.15], [-7.99, 0.01, 9.3], [-6.0, 4.25, 9.4], [-5.99, 2.81, 11.4], [-7.99, 1.39, 11.37], [-7.99, 0.0, 13.38], [-5.99, 4.24, 13.38], [-5.99, 2.82, 15.38], [-7.99, 1.41, 15.38], [-7.99, 0.0, 17.38], [-5.99, 4.24, 17.38], [-5.99, 2.82, 19.38], [-7.99, 1.41, 19.38], [-7.99, 0.0, 21.37], [-5.99, 4.24, 21.37], [-5.99, 2.82, 23.37], [-7.99, 1.41, 23.37], [-7.99, 5.62, 25.34], [-5.96, 4.24, 25.35], [-5.98, 2.74, 27.29], [-8.03, 1.45, 27.26], [-8.04, 5.58, 29.12], [-6.05, 4.18, 29.22], [-2.0, 2.42, 7.82], [-4.0, 1.23, 7.15], [-4.0, 0.01, 9.3], [-2.0, 4.25, 9.4], [-2.0, 2.81, 11.4], [-4.0, 1.39, 11.37], [-3.99, 0.0, 13.38], [-2.0, 4.24, 13.38], [-2.0, 2.82, 15.38], [-3.99, 1.41, 15.38], [-3.99, 0.0, 17.38], [-2.0, 4.24, 17.38], [-2.0, 2.82, 19.38], [-3.99, 1.41, 19.38], [-3.99, 0.0, 21.37], [-2.0, 4.24, 21.37], [-2.0, 2.82, 23.37], [-3.99, 1.41, 23.37], [-3.96, 0.0, 25.39], [-1.99, 4.2, 25.43], [-1.99, 2.83, 27.51], [-3.97, 1.38, 27.43], [-4.06, 5.63, 29.47], [-1.93, 4.31, 29.51], [-9.99, 2.42, 7.82], [-0.01, 1.23, 7.15], [-0.0, 0.01, 9.3], [-9.99, 4.25, 9.4], [-9.99, 2.81, 11.4], [-0.0, 1.39, 11.37], [-11.98, 0.0, 13.38], [-9.99, 4.24, 13.38], [-9.99, 2.82, 15.38], [0.0, 1.41, 15.38], [0.0, 0.0, 17.38], [-9.99, 4.24, 17.38], [-9.99, 2.82, 19.38], [-11.98, 1.41, 19.38], [-11.98, 0.0, 21.37], [-9.99, 4.24, 21.37], [-9.99, 2.82, 23.37], [0.0, 1.41, 23.37], [-0.03, 0.02, 25.39], [-10.01, 4.27, 25.32], [-10.0, 2.89, 27.31], [-11.96, 1.43, 27.39], [-11.8, 5.62, 29.33], [-9.91, 4.07, 29.4], [-7.89, 0.85, 53.1], [-7.6, 3.68, 53.33], [-7.82, 3.68, 50.44], [-7.64, 0.86, 50.33], [-7.73, 0.85, 47.34], [-7.73, 3.68, 47.34], [-7.73, 3.68, 44.36], [-7.73, 0.85, 44.36], [-7.73, 0.85, 41.39], [-7.73, 3.68, 41.39], [-7.73, 3.68, 38.41], [-7.73, 0.85, 38.41], [-7.97, 0.86, 35.58], [-7.75, 3.68, 35.4], [-7.13, 3.57, 31.42], [-7.65, 0.84, 31.66], [-1.89, 0.85, 53.1], [-1.61, 3.68, 53.33], [-1.83, 3.68, 50.44], [-1.64, 0.86, 50.33], [-1.74, 0.85, 47.34], [-1.74, 3.68, 47.34], [-1.74, 3.68, 44.36], [-1.74, 0.85, 44.36], [-1.74, 0.85, 41.39], [-1.74, 3.68, 41.39], [-1.74, 3.68, 38.41], [-1.74, 0.85, 38.41], [-1.95, 0.87, 35.37], [-1.75, 3.68, 35.53], [-1.69, 3.68, 32.01], [-1.84, 0.86, 32.55], [-10.88, 3.68, 53.1], [-10.6, 0.86, 53.33], [-10.82, 0.85, 50.44], [-10.63, 3.68, 50.33], [-10.72, 3.68, 47.34], [-10.72, 0.85, 47.34], [-10.72, 0.85, 44.36], [-10.72, 3.68, 44.36], [-10.72, 3.68, 41.39], [-10.72, 0.85, 41.39], [-10.72, 0.85, 38.41], [-10.72, 3.68, 38.41], [-11.02, 3.68, 35.19], [-10.72, 0.86, 35.52], [-11.22, 0.8, 31.73], [-10.82, 3.65, 32.47], [-4.89, 3.68, 53.1], [-4.6, 0.86, 53.33], [-4.83, 0.85, 50.44], [-4.64, 3.68, 50.33], [-4.73, 3.68, 47.34], [-4.73, 0.85, 47.34], [-4.73, 0.85, 44.36], [-4.73, 3.68, 44.36], [-4.73, 3.68, 41.39], [-4.73, 0.85, 41.39], [-4.73, 0.85, 38.41], [-4.73, 3.68, 38.41], [-5.01, 3.67, 35.33], [-4.7, 0.85, 35.51], [-4.72, 0.76, 31.81], [-4.66, 3.63, 32.56]], "relaxed_positions_A": [[-6.0, 2.42, 7.82], [-8.0, 1.23, 7.15], [-7.99, 0.01, 9.3], [-6.0, 4.25, 9.4], [-5.99, 2.81, 11.4], [-7.99, 1.39, 11.37], [-7.99, 0.0, 13.38], [-5.99, 4.24, 13.38], [-5.99, 2.82, 15.38], [-7.99, 1.41, 15.38], [-7.99, 0.0, 17.38], [-5.99, 4.24, 17.38], [-5.99, 2.82, 19.38], [-7.99, 1.41, 19.38], [-7.99, 0.0, 21.37], [-5.99, 4.24, 21.37], [-5.99, 2.82, 23.37], [-7.99, 1.41, 23.37], [-7.98, 5.62, 25.33], [-5.96, 4.24, 25.35], [-5.97, 2.74, 27.28], [-8.03, 1.46, 27.25], [-8.06, 5.57, 29.08], [-6.04, 4.2, 29.2], [-2.0, 2.42, 7.82], [-4.0, 1.23, 7.15], [-4.0, 0.01, 9.3], [-2.0, 4.25, 9.4], [-2.0, 2.81, 11.4], [-4.0, 1.39, 11.37], [-3.99, 0.0, 13.38], [-2.0, 4.24, 13.38], [-2.0, 2.82, 15.38], [-3.99, 1.41, 15.38], [-3.99, 0.0, 17.38], [-2.0, 4.24, 17.38], [-2.0, 2.82, 19.38], [-3.99, 1.41, 19.38], [-3.99, 0.0, 21.37], [-2.0, 4.24, 21.37], [-2.0, 2.82, 23.37], [-3.99, 1.41, 23.37], [-3.95, -0.0, 25.39], [-1.99, 4.2, 25.43], [-1.98, 2.83, 27.5], [-3.96, 1.38, 27.43], [-4.06, 5.67, 29.48], [-1.93, 4.33, 29.51], [-9.99, 2.42, 7.82], [-0.01, 1.23, 7.15], [-0.0, 0.01, 9.3], [-9.99, 4.25, 9.4], [-9.99, 2.81, 11.4], [-0.0, 1.39, 11.37], [-11.98, 0.0, 13.38], [-9.99, 4.24, 13.38], [-9.99, 2.82, 15.38], [0.0, 1.41, 15.38], [0.0, 0.0, 17.38], [-9.99, 4.24, 17.38], [-9.99, 2.82, 19.38], [-11.98, 1.41, 19.38], [-11.98, 0.0, 21.37], [-9.99, 4.24, 21.37], [-9.99, 2.82, 23.37], [0.0, 1.41, 23.37], [-0.03, 0.02, 25.38], [-10.01, 4.27, 25.32], [-10.0, 2.89, 27.3], [-11.96, 1.44, 27.39], [-11.78, 5.63, 29.34], [-9.91, 4.05, 29.41], [-7.89, 0.83, 53.13], [-7.6, 3.66, 53.36], [-7.83, 3.65, 50.47], [-7.64, 0.83, 50.36], [-7.73, 0.83, 47.37], [-7.73, 3.65, 47.37], [-7.73, 3.65, 44.4], [-7.73, 0.83, 44.4], [-7.73, 0.83, 41.42], [-7.73, 3.65, 41.42], [-7.73, 3.65, 38.45], [-7.73, 0.83, 38.45], [-7.98, 0.83, 35.61], [-7.77, 3.65, 35.43], [-7.13, 3.6, 31.4], [-7.66, 0.85, 31.69], [-1.9, 0.83, 53.13], [-1.61, 3.66, 53.36], [-1.83, 3.65, 50.47], [-1.65, 0.83, 50.36], [-1.74, 0.83, 47.37], [-1.74, 3.65, 47.37], [-1.74, 3.65, 44.4], [-1.74, 0.83, 44.4], [-1.74, 0.83, 41.42], [-1.74, 3.65, 41.42], [-1.74, 3.65, 38.45], [-1.74, 0.83, 38.45], [-1.96, 0.84, 35.36], [-1.78, 3.66, 35.56], [-1.64, 3.72, 32.01], [-1.88, 0.86, 32.55], [-10.89, 3.65, 53.13], [-10.6, 0.83, 53.36], [-10.82, 0.83, 50.47], [-10.64, 3.66, 50.36], [-10.73, 3.65, 47.37], [-10.73, 0.83, 47.37], [-10.73, 0.83, 44.4], [-10.73, 3.65, 44.4], [-10.73, 3.65, 41.42], [-10.73, 0.83, 41.42], [-10.73, 0.83, 38.45], [-10.73, 3.65, 38.45], [-11.03, 3.66, 35.24], [-10.74, 0.84, 35.54], [-11.3, 0.82, 31.74], [-10.8, 3.68, 32.51], [-4.9, 3.65, 53.13], [-4.61, 0.83, 53.36], [-4.83, 0.83, 50.47], [-4.65, 3.66, 50.36], [-4.74, 3.65, 47.37], [-4.74, 0.83, 47.37], [-4.74, 0.83, 44.4], [-4.74, 3.65, 44.4], [-4.74, 3.65, 41.42], [-4.74, 0.83, 41.42], [-4.74, 0.83, 38.45], [-4.74, 3.65, 38.45], [-5.01, 3.62, 35.35], [-4.74, 0.81, 35.54], [-4.85, 0.78, 31.79], [-4.69, 3.57, 32.59]], "largest_force_eV_per_A": 0.021}, "notes_on_the_results": {"warnings": ["The joined cell has next to no gap in r²SCAN, so the offsets depend on how the states there are filled.", "The joined cell has rearranged, moving an atom of Ge in GeTe by 1.3 Å, and another search could end elsewhere."]}, "run_times": ["structure search with the learned potential PET-MAD and D3 (136 atoms): 226 s on 16 vCPUs (AMD EPYC).", "r²SCAN+rVV10 potentials and edges of a bulk crystal in our DFT code, 2 runs (2 atoms): 3 to 9 s each on 16 vCPUs (AMD EPYC, Intel Xeon).", "HSE06 band edges of a bulk crystal in our DFT code, 2 runs (2 atoms): 5 to 11 s each on 16 vCPUs (AMD EPYC, Intel Xeon).", "r²SCAN+rVV10 relaxation of a slab in our DFT code, 3 runs (64 to 136 atoms): 64 to 605 s each on 16 vCPUs (AMD EPYC).", "r²SCAN+rVV10 single point of a slab in our DFT code, 3 runs (64 to 136 atoms): 31 to 461 s each on 16 vCPUs (AMD EPYC, Intel Xeon)."]}